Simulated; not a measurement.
{"material": "Fd-3m Mg₂GeO₄(111) on P6₃/mmc WSe₂(0001)", "family": "junctions of semiconductors and insulators", "design": {"substrate": "WSe2", "film": "Mg2GeO4", "fit": 1}, "method": "One abrupt interface between two stoichiometric slabs in vacuum, at 0 K, with the film strained to the substrate. Indices are on the axes of each space group's standard setting. Each crystal was relaxed beforehand in r²SCAN+rVV10 in VASP. The learned potential PET-MAD ranked its faces and endings, and with D3 chose the arrangement, and but for magnetic metals and some other magnets set the film's thinning and inner displacements and each slab's far face, which DFT holds as they are. r²SCAN+rVV10 in our DFT code (PAW, 480 eV, dipole correction) relaxed up to 6 Å on each side of the interface, and the same atoms of each slab alone, for up to three pairs of endings. The values are those of the pair with the highest work of separation less the cost of its two cuts, which is the potential's less what the bare slabs gain in DFT. Band edges are those of the unstrained bulk crystals in HSE06, plus any spin–orbit shift from r²SCAN in VASP, lined up by the atoms' potentials in each slab's middle, and followed to the interface along any field there.", "check_against_measurements": {"summary": "The valence offsets were compared with published measurements on 103 pairs, whatever face was measured, and the conduction offsets on 40, many of them derived from measured gaps. They were 0.91 and 0.93 eV off (root mean square). Half of the valence offsets were within 0.38 eV, but 19 missed by over 1 eV, and the worst by 3.9 eV. Sorted afterwards, those with a face that is said to be made neutral by a partly filled plane, or with a warning of a field, did no better than predicting no change, and those with a gap of over 6 eV were about 1.2 eV off. The work and the dipole are unchecked. About a fifth of the library was added after this comparison: most of its magnets, ordered alloys and semimetals, every crystal of over 24 atoms, and those with Pr, Nd or a noble gas.", "properties": {"valence offset": {"bar": "missed, with a mean error in a change of 0.92 eV, against a bar of 0.35 and 1.76 for predicting no change", "least_change_taken_as_resolved": "0.95 eV"}, "conduction offset": {"bar": "missed, with a mean error in a change of 0.70 eV, against a bar of 0.35 and 1.42 for predicting no change", "least_change_taken_as_resolved": "0.95 eV"}}}, "known_limit": "Our DFT code often warns that a k-mesh, which is shifted off Γ, lacks the crystal's symmetry. For 107 bulk crystals with that warning, the HSE06 gaps were within 0.1 eV of VASP's. Its effect on the slabs is untested.", "warnings": ["Nothing tests how far the two crystals would react in time, or whether this interface could be grown. Other faces, endings or oxygen contents can give very different values."], "caution": "Some of these results are doubtful; see the notes after them.", "substrate": {"formula": "WSe2", "space_group": "P6_3/mmc", "lattice_lengths_A": [3.299, 3.299, 13.083], "face": "(0001)", "cells_in_the_ending": 1, "outer_planes_before_relaxing": "Se, W at 1.7 Å", "on_the_relaxed_bare_face": "each element's outermost atom lies at a depth of 0.0 Å for Se and 1.7 Å for W", "hse06_gap_eV": 1.42, "r2scan_rvv10_gap_without_spin_orbit_coupling_eV": 1.12, "spin_orbit_coupling_included": true, "bare_ionisation_energy_eV": 5.12, "bare_electron_affinity_eV": 3.7}, "film": {"formula": "Mg2GeO4", "space_group": "Fd-3m", "lattice_lengths_A": [8.221, 8.221, 8.221], "face": "(111)", "cells_in_the_ending": 2, "outer_planes_before_relaxing": "O₃, Mg₆ at 1.2 Å, O₈ at 2.4 Å, Ge₂ at 3.0 Å", "on_the_relaxed_bare_face": "each element's outermost atom lies at a depth of 0.0 Å for O, 0.9 Å for Mg and 3.0 Å for Ge", "note": "The lattice lengths are the unstrained crystal's, and the bare levels the strained film's.", "hse06_gap_eV": 5.25, "r2scan_rvv10_gap_without_spin_orbit_coupling_eV": 4.12, "spin_orbit_coupling_included": true, "bare_ionisation_energy_eV": 10.15, "bare_electron_affinity_eV": 4.9}, "fit": "2 cells of Mg₂GeO₄(111) on 6 of WSe₂(0001), with [1-10] along [1-100], in 56.6 Å² and 184 atoms; the film is strained by −1.7% and −1.7% in the plane and +1.0% along its normal", "values": {"valence_offset_eV": -4.52, "conduction_offset_eV": -0.69, "work_of_separation_J_per_m2": 0.48, "shortest_distance_across_A": 2.97, "interface_dipole_eV": 0.51, "alignment": "staggered (type II), with the lower conduction edge in Mg₂GeO₄ and the higher valence edge in WSe₂"}, "standard_errors": {}, "definitions": {"valence_offset_eV": "The film's valence edge less the substrate's.", "conduction_offset_eV": "The film's conduction edge less the substrate's.", "work_of_separation_J_per_m2": "The energy to part the interface into two relaxed slabs, with the film still strained.", "shortest_distance_across_A": "The shortest distance between an atom of the substrate and one of the film.", "interface_dipole_eV": "How far joining raises the film's levels against the substrate's, from where a common vacuum level puts them."}, "search": ["the learned potential PET-MAD, with D3's dispersion, relaxed 48 placings of 3 pairs of endings, and has a work of separation of 0.41 J/m² for this one", "WSe₂ ends, before relaxing and in one cell of its face, in Se, W at 1.7 Å", "Mg₂GeO₄(111) is made neutral by a partly filled outer plane, and ends, before relaxing and in 2 cells of its face, in O₃, Mg₆ at 1.2 Å, O₈ at 2.4 Å, Ge₂ at 3.0 Å"], "other_endings": ["in the same DFT with Mg₂GeO₄ ending in Mg₃, O₈ at 1.2 Å, Ge₂ at 1.8 Å, Mg₂ at 2.4 Å, which ranks 0.04 J/m² behind: valence offset −0.54 eV, conduction offset +3.29 eV, dipole −0.52 eV and work of separation 0.57 J/m², with a bare ionisation energy of 5.15 eV for Mg₂GeO₄ and Mg–Se nearest across (its joined cell's furthest atom, of Mg, moved 2.05 Å; less sure, for a rearranged joined cell and a rearranged bare slab)", "in the same DFT with Mg₂GeO₄ ending in O₅, Ge₂ at 0.6 Å, Mg₂ at 1.2 Å, Ge₂ at 1.8 Å, which ranks 0.13 J/m² behind: valence offset −4.34 eV, conduction offset −0.50 eV, dipole −0.10 eV and work of separation 0.34 J/m², with a bare ionisation energy of 9.36 eV for Mg₂GeO₄ and O–Se nearest across (its joined cell's furthest atom, of O, moved 1.45 Å; less sure, for states deep in a bare slab's gap, a rearranged joined cell and a rearranged bare slab)"], "bonding": "shortest distance across 2.97 Å (O–Se, the film's atom first); contacts within 1.17 times their covalent radii and 0.7 Å of both atoms' shortest: none", "structure": {"cell_A": [[0.0, 5.715, 0.0], [-9.898, 0.0, 0.0], [0.0, 0.0, 60.48]], "symbols": "Se W Se Se W Se Se W Se Se W Se Se W Se Se W Se Se W Se Se W Se Se W Se Se W Se Se W Se Se W Se Se W Se Se W Se Se W Se Se W Se Se W Se Se W Se Se W Se Se W Se Se W Se Se W Se Se W Se Se W Se O O O O O Ge Ge Mg Mg Ge Ge O O O O O O O O Mg Mg Mg Mg Mg Mg O O O O O O O O Ge Ge Mg Mg Ge Ge O O O O O O O O Mg Mg Mg Mg Mg Mg O O O O O O O O Ge Ge Mg Mg Ge Ge O O O O O O O O Mg Mg Mg Mg Mg Mg O O O O O O O O Ge Ge Mg Mg Ge Ge O O O O O O O O Mg Mg Mg Mg Mg Mg O O O", "substrate_atoms": 72, "positions_from_the_learned_potential_A": [[-4.94, 0.95, 7.93], [-6.59, 1.9, 9.59], [-4.95, 0.95, 11.25], [-6.6, 1.9, 14.57], [-4.95, 0.95, 16.23], [-6.6, 1.9, 17.9], [-4.95, 0.95, 21.11], [-6.6, 1.9, 22.77], [-4.95, 0.95, 24.44], [-6.56, 1.99, 27.76], [-4.91, 1.04, 29.42], [-6.57, 1.98, 31.07], [-6.59, 3.8, 7.93], [-8.24, 4.76, 9.59], [-6.59, 3.8, 11.25], [-8.25, 4.76, 14.57], [-6.6, 3.81, 16.23], [-8.25, 4.76, 17.9], [-6.6, 3.81, 21.11], [-8.25, 4.76, 22.77], [-6.6, 3.81, 24.44], [-8.21, 4.84, 27.76], [-6.56, 3.89, 29.43], [-8.22, 4.85, 31.07], [-1.64, 0.95, 7.93], [-3.3, 1.9, 9.59], [-1.65, 0.95, 11.25], [-3.3, 1.9, 14.57], [-1.65, 0.95, 16.23], [-3.3, 1.9, 17.9], [-1.65, 0.95, 21.11], [-3.3, 1.9, 22.77], [-1.65, 0.95, 24.44], [-3.26, 1.99, 27.76], [-1.62, 1.03, 29.42], [-3.26, 1.97, 31.08], [-3.29, 3.8, 7.93], [-4.95, 4.76, 9.59], [-3.3, 3.8, 11.25], [-4.95, 4.76, 14.57], [-3.3, 3.81, 16.23], [-4.95, 4.76, 17.9], [-3.3, 3.81, 21.11], [-4.95, 4.76, 22.77], [-3.3, 3.81, 24.44], [-4.92, 4.84, 27.77], [-3.27, 3.89, 29.43], [-4.92, 4.86, 31.09], [-8.24, 0.95, 7.93], [-9.89, 1.9, 9.59], [-8.24, 0.95, 11.25], [-0.0, 1.9, 14.57], [-8.25, 0.95, 16.23], [-0.0, 1.9, 17.9], [-8.25, 0.95, 21.11], [-0.0, 1.9, 22.77], [-8.25, 0.95, 24.44], [-9.87, 1.99, 27.76], [-8.22, 1.03, 29.41], [-9.87, 1.98, 31.06], [-9.89, 3.8, 7.93], [-1.65, 4.76, 9.59], [-9.89, 3.8, 11.25], [-1.65, 4.76, 14.57], [-0.0, 3.81, 16.23], [-1.65, 4.76, 17.9], [-0.0, 3.81, 21.11], [-1.65, 4.76, 22.77], [-0.0, 3.81, 24.44], [-1.63, 4.83, 27.76], [-9.87, 3.89, 29.42], [-1.63, 4.84, 31.09], [-4.01, 4.53, 52.55], [-6.74, 2.3, 52.4], [-9.63, 2.32, 52.26], [-2.05, 1.11, 52.33], [-7.84, 4.92, 52.16], [-8.12, 3.12, 51.82], [-2.81, 5.33, 51.67], [-5.02, 3.04, 51.69], [-9.65, 0.37, 51.68], [-1.63, 2.5, 51.2], [-6.76, 5.71, 50.78], [-5.77, 1.36, 50.21], [-3.29, 2.8, 50.41], [-5.79, 4.3, 50.24], [-1.26, 4.33, 51.4], [-8.36, 0.21, 50.02], [-0.79, 1.43, 50.06], [-8.28, 3.1, 50.01], [-3.19, 5.7, 49.99], [-9.09, 1.63, 48.92], [-6.56, 2.88, 48.99], [-8.93, 4.5, 48.81], [-4.1, 4.29, 48.98], [-1.63, 0.19, 48.82], [-4.12, 1.46, 49.06], [-4.91, 2.91, 47.75], [-9.88, 0.13, 47.71], [-7.34, 4.37, 47.7], [-9.87, 3.04, 47.74], [-7.41, 1.53, 47.71], [-2.47, 1.56, 47.71], [-4.91, 0.06, 47.74], [-2.42, 4.39, 47.76], [-1.61, 2.97, 47.11], [-6.56, 0.11, 47.11], [-8.21, 2.96, 46.53], [-3.26, 0.11, 46.53], [-4.9, 2.96, 45.95], [-9.85, 0.1, 45.95], [-9.04, 1.55, 45.33], [-6.55, 2.97, 45.33], [-9.03, 4.38, 45.34], [-4.09, 4.4, 45.33], [-1.6, 0.11, 45.33], [-4.08, 1.52, 45.34], [-1.62, 2.97, 45.34], [-6.56, 0.11, 45.34], [-2.43, 1.54, 44.14], [-9.86, 2.96, 44.14], [-2.43, 4.39, 44.14], [-7.38, 4.39, 44.14], [-4.91, 0.11, 44.14], [-7.38, 1.54, 44.14], [-8.2, 2.96, 42.93], [-3.25, 0.1, 42.93], [-0.78, 4.38, 42.94], [-3.26, 2.96, 42.94], [-0.79, 1.55, 42.93], [-5.72, 1.53, 42.94], [-8.21, 0.1, 42.94], [-5.73, 4.41, 42.93], [-4.91, 2.97, 42.32], [-9.86, 0.11, 42.32], [-1.61, 2.96, 41.74], [-6.56, 0.11, 41.74], [-8.2, 2.96, 41.16], [-3.25, 0.1, 41.16], [-2.44, 1.55, 40.54], [-9.85, 2.97, 40.53], [-2.43, 4.38, 40.54], [-7.39, 4.4, 40.54], [-4.9, 0.11, 40.53], [-7.38, 1.52, 40.54], [-4.92, 2.97, 40.54], [-9.86, 0.11, 40.54], [-5.73, 1.54, 39.34], [-3.26, 2.96, 39.34], [-5.73, 4.39, 39.34], [-0.78, 4.39, 39.34], [-8.21, 0.11, 39.34], [-0.78, 1.54, 39.34], [-1.61, 2.96, 38.16], [-6.56, 0.11, 38.13], [-4.09, 4.39, 38.07], [-6.53, 2.96, 38.17], [-4.09, 1.54, 38.07], [-9.05, 1.51, 38.16], [-1.61, 0.1, 38.06], [-9.05, 4.42, 38.16], [-8.21, 2.96, 37.59], [-3.26, 0.11, 37.48], [-4.98, 2.96, 36.91], [-9.79, 0.11, 36.89], [-1.57, 2.96, 36.4], [-6.6, 0.11, 36.36], [-5.76, 1.5, 35.69], [-3.21, 2.97, 35.74], [-5.77, 4.41, 35.7], [-0.77, 4.35, 35.72], [-8.19, 0.11, 35.64], [-0.78, 1.56, 35.71], [-8.2, 2.96, 35.87], [-3.26, 0.1, 35.57], [-9.02, 1.56, 34.41], [-6.61, 2.95, 34.43], [-9.0, 4.37, 34.41], [-4.15, 4.32, 34.61], [-1.5, 0.09, 34.62], [-4.12, 1.62, 34.61], [-4.87, 2.96, 33.55], [-0.01, 0.1, 33.52], [-8.21, 2.96, 33.4]], "relaxed_positions_A": [[-4.94, 0.95, 7.93], [-6.59, 1.9, 9.59], [-4.95, 0.95, 11.25], [-6.6, 1.9, 14.57], [-4.95, 0.95, 16.23], [-6.6, 1.9, 17.9], [-4.95, 0.95, 21.11], [-6.6, 1.9, 22.77], [-4.95, 0.95, 24.44], [-6.57, 1.98, 27.74], [-4.92, 1.03, 29.41], [-6.58, 1.96, 31.07], [-6.59, 3.8, 7.93], [-8.24, 4.76, 9.59], [-6.59, 3.8, 11.25], [-8.25, 4.76, 14.57], [-6.6, 3.81, 16.23], [-8.25, 4.76, 17.9], [-6.6, 3.81, 21.11], [-8.25, 4.76, 22.77], [-6.6, 3.81, 24.44], [-8.22, 4.83, 27.75], [-6.57, 3.87, 29.43], [-8.22, 4.84, 31.07], [-1.64, 0.95, 7.93], [-3.3, 1.9, 9.59], [-1.65, 0.95, 11.25], [-3.3, 1.9, 14.57], [-1.65, 0.95, 16.23], [-3.3, 1.9, 17.9], [-1.65, 0.95, 21.11], [-3.3, 1.9, 22.77], [-1.65, 0.95, 24.44], [-3.27, 1.97, 27.75], [-1.62, 1.01, 29.41], [-3.25, 1.95, 31.09], [-3.29, 3.8, 7.93], [-4.95, 4.76, 9.59], [-3.3, 3.8, 11.25], [-4.95, 4.76, 14.57], [-3.3, 3.81, 16.23], [-4.95, 4.76, 17.9], [-3.3, 3.81, 21.11], [-4.95, 4.76, 22.77], [-3.3, 3.81, 24.44], [-4.92, 4.83, 27.76], [-3.28, 3.87, 29.43], [-4.92, 4.85, 31.09], [-8.24, 0.95, 7.93], [-9.89, 1.9, 9.59], [-8.24, 0.95, 11.25], [0.0, 1.9, 14.57], [-8.25, 0.95, 16.23], [0.0, 1.9, 17.9], [-8.25, 0.95, 21.11], [0.0, 1.9, 22.77], [-8.25, 0.95, 24.44], [-9.88, 1.98, 27.74], [-8.23, 1.03, 29.41], [-9.87, 1.98, 31.07], [-9.89, 3.8, 7.93], [-1.65, 4.76, 9.59], [-9.89, 3.8, 11.25], [-1.65, 4.76, 14.57], [0.0, 3.81, 16.23], [-1.65, 4.76, 17.9], [0.0, 3.81, 21.11], [-1.65, 4.76, 22.77], [0.0, 3.81, 24.44], [-1.63, 4.82, 27.76], [-9.87, 3.88, 29.42], [-1.63, 4.83, 31.09], [-4.01, 4.52, 52.52], [-6.75, 2.29, 52.36], [-9.64, 2.31, 52.23], [-2.06, 1.1, 52.3], [-7.85, 4.92, 52.13], [-8.13, 3.12, 51.78], [-2.82, 5.33, 51.64], [-5.02, 3.03, 51.66], [-9.65, 0.36, 51.65], [-1.63, 2.49, 51.17], [-6.77, 5.7, 50.75], [-5.78, 1.36, 50.18], [-3.29, 2.79, 50.38], [-5.8, 4.3, 50.21], [-1.27, 4.32, 51.36], [-8.36, 0.21, 49.99], [-0.79, 1.42, 50.03], [-8.28, 3.09, 49.98], [-3.2, 5.69, 49.95], [-9.1, 1.62, 48.89], [-6.56, 2.87, 48.96], [-8.93, 4.49, 48.78], [-4.11, 4.29, 48.95], [-1.64, 0.18, 48.79], [-4.12, 1.46, 49.03], [-4.91, 2.9, 47.72], [-9.88, 0.13, 47.68], [-7.35, 4.36, 47.66], [-9.87, 3.03, 47.71], [-7.42, 1.53, 47.68], [-2.48, 1.55, 47.67], [-4.91, 0.06, 47.71], [-2.42, 4.38, 47.73], [-1.62, 2.96, 47.08], [-6.57, 0.1, 47.08], [-8.21, 2.96, 46.5], [-3.26, 0.1, 46.5], [-4.91, 2.95, 45.92], [-9.85, 0.1, 45.92], [-9.04, 1.54, 45.3], [-6.56, 2.96, 45.3], [-9.03, 4.37, 45.3], [-4.09, 4.4, 45.3], [-1.61, 0.11, 45.3], [-4.08, 1.51, 45.3], [-1.62, 2.96, 45.3], [-6.57, 0.1, 45.3], [-2.44, 1.53, 44.1], [-9.86, 2.96, 44.1], [-2.44, 4.39, 44.1], [-7.38, 4.39, 44.1], [-4.91, 0.1, 44.1], [-7.39, 1.53, 44.1], [-8.2, 2.95, 42.9], [-3.25, 0.1, 42.9], [-0.78, 4.37, 42.91], [-3.27, 2.95, 42.91], [-0.79, 1.55, 42.9], [-5.73, 1.52, 42.91], [-8.21, 0.09, 42.91], [-5.74, 4.4, 42.9], [-4.92, 2.96, 42.29], [-9.86, 0.1, 42.29], [-1.61, 2.96, 41.71], [-6.56, 0.1, 41.71], [-8.2, 2.95, 41.12], [-3.26, 0.1, 41.12], [-2.45, 1.54, 40.51], [-9.86, 2.96, 40.5], [-2.43, 4.37, 40.51], [-7.39, 4.4, 40.51], [-4.91, 0.11, 40.5], [-7.38, 1.51, 40.51], [-4.92, 2.96, 40.51], [-9.87, 0.1, 40.51], [-5.74, 1.53, 39.31], [-3.26, 2.96, 39.31], [-5.74, 4.39, 39.31], [-0.79, 4.39, 39.31], [-8.21, 0.1, 39.31], [-0.79, 1.53, 39.31], [-1.61, 2.96, 38.14], [-6.56, 0.1, 38.11], [-4.09, 4.38, 38.05], [-6.54, 2.96, 38.16], [-4.09, 1.53, 38.04], [-9.05, 1.5, 38.14], [-1.61, 0.1, 38.04], [-9.05, 4.41, 38.14], [-8.21, 2.96, 37.56], [-3.26, 0.1, 37.43], [-4.98, 2.96, 36.88], [-9.79, 0.1, 36.86], [-1.58, 2.96, 36.37], [-6.6, 0.1, 36.33], [-5.75, 1.5, 35.67], [-3.22, 2.96, 35.71], [-5.76, 4.41, 35.67], [-0.78, 4.35, 35.69], [-8.19, 0.1, 35.62], [-0.79, 1.56, 35.69], [-8.2, 2.96, 35.85], [-3.26, 0.1, 35.54], [-9.02, 1.56, 34.38], [-6.61, 2.95, 34.39], [-9.01, 4.37, 34.37], [-4.15, 4.31, 34.55], [-1.5, 0.09, 34.58], [-4.13, 1.61, 34.56], [-4.87, 2.95, 33.51], [-0.01, 0.1, 33.49], [-8.21, 2.96, 33.37]], "largest_force_eV_per_A": 0.067}, "notes_on_the_results": {"warnings": ["Alone, the slab of Mg₂GeO₄ has states deep in its gap, as a face that isn't fully reconstructed does. Its bare levels, the dipole and the work may therefore be far from a real surface's, and so may the line-up where the crystals hardly bond.", "The joined cell has rearranged, moving an atom of O in Mg₂GeO₄ by 1.6 Å, and another search could end elsewhere.", "Alone, the slab of WSe₂ has rearranged, moving an atom of W by 1.9 Å. Its bare levels are that slab's, and the work is measured against it.", "Alone, the slab of Mg₂GeO₄ has rearranged, moving an atom of O by 1.6 Å, much as in the joined cell. Its bare levels are that slab's, and the work is measured against it."]}, "run_times": ["structure search with the learned potential PET-MAD and D3 (184 atoms): 776 s on 16 vCPUs (AMD EPYC).", "r²SCAN+rVV10 potentials and edges of a bulk crystal in our DFT code, 2 runs (6 to 14 atoms): 4 to 6 s each on 16 vCPUs (AMD EPYC).", "HSE06 band edges of a bulk crystal in our DFT code, 2 runs (6 to 14 atoms): 12 to 15 s each on 16 vCPUs (AMD EPYC).", "r²SCAN+rVV10 relaxation of a slab in our DFT code, 8 runs (72 to 184 atoms): 63 to 4,022 s each on 16 vCPUs (AMD EPYC).", "r²SCAN+rVV10 single point of a slab in our DFT code, 7 runs (72 to 184 atoms): 36 to 555 s each on 16 vCPUs (AMD EPYC, Intel Xeon)."]}